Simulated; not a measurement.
{"material": "Fd-3m ZnGa₂O₄(100) on I-4 Cu₂ZnGeTe₄(001)", "family": "junctions of semiconductors and insulators", "design": {"substrate": "Cu2ZnGeTe4", "film": "ZnGa2O4", "fit": 1}, "method": "One abrupt interface between two stoichiometric slabs in vacuum, at 0 K, with the film strained to the substrate. Indices are on the axes of each space group's standard setting. Each crystal was relaxed beforehand in r²SCAN+rVV10 in VASP. The learned potential PET-MAD ranked its faces and endings, and with D3 chose the arrangement, and but for magnetic metals and some other magnets set the film's thinning and inner displacements and each slab's far face, which DFT holds as they are. r²SCAN+rVV10 in our DFT code (PAW, 480 eV, dipole correction) relaxed up to 6 Å on each side of the interface, and the same atoms of each slab alone, for up to three pairs of endings. The values are those of the pair with the highest work of separation less the cost of its two cuts, which is the potential's less what the bare slabs gain in DFT. A further search with PET-MAD and D3 then tried ZnGa₂O₄(100) ending in a chessboard of its tetrahedral cations, which needs a doubled cell. Its best pair of endings was relaxed in the same way, with its next if that was within 0.5 J/m², unless the potential put them over 1.5 J/m² behind the first search's best. They're ranked against single points of the first search's leading pair on that build, whose relaxed bare substrate they use where they share it. In that ranking the cuts' costs are from the bare slabs' DFT energies, with the potential's allowance for one face of a slab having relaxed more than the other. Any lead of under 0.4 J/m² then counts as a tie. Band edges are those of the unstrained bulk crystals in HSE06, plus any spin–orbit shift, lined up by the atoms' potentials in each slab's middle, and followed to the interface along any field there. The spin–orbit shifts of Cu₂ZnGeTe₄ are HSE06's own, on that build. They're how far the whole zone's edges move, against the mean potential, when the coupling is turned on. The spin–orbit shifts of ZnGa₂O₄ are from r²SCAN in VASP. For ZnGa₂O₄, VASP's first run ended with a residual of over 0.02 in its density, so the shifts are a second's, which left the kinetic energy's density unmixed. A bare slab's levels follow its field only until a band edge reaches the Fermi level, but the dipole follows it all the way, as the joined cell's levels do.", "check_against_measurements": {"summary": "The valence offsets were compared with published measurements on 103 pairs, whatever face was measured, and the conduction offsets on 40, many of them derived from measured gaps. They were 0.91 and 0.93 eV off (root mean square). Half of the valence offsets were within 0.38 eV, but 19 missed by over 1 eV, and the worst by 3.9 eV. Sorted afterwards, those with a face that is said to be made neutral by a partly filled plane, or with a warning of a field, did no better than predicting no change, and those with a gap of over 6 eV were about 1.2 eV off. The work and the dipole are unchecked. About a fifth of the library was added after this comparison: most of its magnets, ordered alloys and semimetals, every crystal of over 24 atoms, and those with Pr, Nd or a noble gas.", "properties": {"valence offset": {"bar": "missed, with a mean error in a change of 0.92 eV, against a bar of 0.35 and 1.76 for predicting no change", "least_change_taken_as_resolved": "0.95 eV"}, "conduction offset": {"bar": "missed, with a mean error in a change of 0.70 eV, against a bar of 0.35 and 1.42 for predicting no change", "least_change_taken_as_resolved": "0.95 eV"}}}, "known_limit": "Our DFT code often warns that a k-mesh, which is shifted off Γ, lacks the crystal's symmetry. For 107 bulk crystals with that warning, the HSE06 gaps were within 0.1 eV of VASP's. Its effect on the slabs is untested.", "warnings": ["Nothing tests how far the two crystals would react in time, or whether this interface could be grown. Other faces, endings or oxygen contents can give very different values."], "caution": "Some of these results are doubtful; see the notes after them.", "substrate": {"formula": "Cu2ZnGeTe4", "space_group": "I-4", "lattice_lengths_A": [5.994, 5.994, 11.93], "face": "(001)", "cells_in_the_ending": 2, "outer_planes_before_relaxing": "CuGe, Te₄ at 1.5 Å, Cu₂Zn₂ at 3.0 Å", "on_the_relaxed_bare_face": "each element's outermost atom lies at a depth of 0.0 Å for Ge, 0.2 Å for Te, 0.4 Å for Cu and 1.7 Å for Zn", "hse06_gap_eV": 0.33, "r2scan_rvv10_gap_without_spin_orbit_coupling_eV": 0.05, "spin_orbit_coupling_included": true, "bare_ionisation_energy_eV": null, "bare_electron_affinity_eV": null}, "film": {"formula": "ZnGa2O4", "space_group": "Fd-3m", "lattice_lengths_A": [8.322, 8.322, 8.322], "face": "(100)", "cells_in_the_ending": 2, "outer_planes_before_relaxing": "Zn, Ga₄O₈ at 1.0 Å, Zn₂ at 2.1 Å", "on_the_relaxed_bare_face": "each element's outermost atom lies at a depth of 0.0 Å for Zn, 0.3 Å for O and 0.5 Å for Ga", "note": "The lattice lengths are the unstrained crystal's, and the bare levels the strained film's.", "hse06_gap_eV": 4.41, "r2scan_rvv10_gap_without_spin_orbit_coupling_eV": 3.21, "spin_orbit_coupling_included": true, "bare_ionisation_energy_eV": 7.62, "bare_electron_affinity_eV": 3.2}, "fit": "2 cells of ZnGa₂O₄(100) on 2 of Cu₂ZnGeTe₄(001), with [010] along [110], in 71.9 Å² and 190 atoms; the film is strained by +1.8% and +1.8% in the plane and −2.2% along its normal", "values": {"valence_offset_eV": -3.27, "conduction_offset_eV": 0.82, "work_of_separation_J_per_m2": 0.97, "shortest_distance_across_A": 1.94, "interface_dipole_eV": null, "alignment": "straddling (type I), with the lower conduction edge in Cu₂ZnGeTe₄ and the higher valence edge in Cu₂ZnGeTe₄"}, "standard_errors": {}, "definitions": {"valence_offset_eV": "The film's valence edge less the substrate's.", "conduction_offset_eV": "The film's conduction edge less the substrate's.", "work_of_separation_J_per_m2": "The energy to part the interface into two relaxed slabs, with the film still strained.", "shortest_distance_across_A": "The shortest distance between an atom of the substrate and one of the film.", "interface_dipole_eV": "How far joining raises the film's levels against the substrate's, from where a common vacuum level puts them."}, "search": ["the learned potential PET-MAD, with D3's dispersion, relaxed 48 placings of 2 pairs of endings in its first search and 32 more in its further one, and has a work of separation of 0.97 J/m² for the reported placing", "Cu₂ZnGeTe₄(001) is made neutral by a partly filled outer plane, and ends, before relaxing and in 2 cells of its face, in CuGe, Te₄ at 1.5 Å, Cu₂Zn₂ at 3.0 Å", "ZnGa₂O₄(100) is made neutral by a partly filled outer plane, and ends, before relaxing and in 2 cells of its face, in Zn, Ga₄O₈ at 1.0 Å, Zn₂ at 2.1 Å"], "other_endings": null, "bonding": "shortest distance across 1.94 Å (O–Ge, the film's atom first); contacts within 1.17 times their covalent radii and 0.7 Å of both atoms' shortest: O–Ge 2.8 per nm² at 1.94–1.98 Å, O–Cu 1.4 per nm² at 2.21 Å, Zn–Te 1.4 per nm² at 2.51 Å, Ga–Te 2.8 per nm² at 2.75–2.78 Å", "structure": {"cell_A": [[5.994, 5.994, 0.0], [-5.994, 5.994, 0.0], [0.0, 0.0, 53.76]], "symbols": "Cu Ge Te Te Te Te Cu Zn Cu Zn Te Te Te Te Cu Ge Cu Ge Te Te Te Te Cu Zn Cu Zn Te Te Te Te Cu Ge Cu Ge Te Te Te Te Cu Zn Cu Zn Te Te Te Te Cu Ge Cu Ge Te Te Te Te Cu Zn Cu Zn Te Te Te Te Cu Ge Zn O O O O Ga Ga Ga Ga O O O O Zn Zn O O O O Ga Ga Ga Ga O O O O Zn Zn O O O O Ga Ga Ga Ga O O O O Zn Zn O O O O Ga Ga Ga Ga O O O O Zn Zn O O O O Ga Ga Ga Ga O O O O Zn Zn O O O O Ga Ga Ga Ga O O O O Zn Zn O O O O Ga Ga Ga Ga O O O O Zn Zn O O O O Ga Ga Ga Ga O O O O Zn Zn O O O O Ga Ga Ga Ga O O O O Zn", "substrate_atoms": 64, "positions_from_the_learned_potential_A": [[3.64, 6.53, 7.64], [1.37, 9.97, 6.52], [1.09, 2.09, 6.85], [-1.35, 10.32, 6.83], [1.43, 7.29, 6.63], [-1.07, 3.93, 6.86], [2.97, 3.02, 8.34], [0.06, 0.18, 8.34], [2.91, 8.94, 8.27], [-0.08, 5.89, 8.35], [-1.58, 1.62, 9.93], [1.46, 10.46, 9.81], [-1.52, 7.54, 9.8], [1.53, 4.44, 9.9], [0.0, 3.0, 11.37], [-3.0, 5.99, 11.37], [0.0, 8.99, 11.37], [3.0, 5.99, 11.37], [-1.43, 10.49, 12.88], [1.43, 1.49, 12.88], [-1.43, 4.5, 12.88], [1.43, 7.49, 12.88], [-0.0, 0.0, 14.36], [-3.0, 8.99, 14.36], [0.0, 5.99, 14.36], [-3.0, 3.0, 14.36], [1.49, 4.56, 15.83], [-1.49, 7.43, 15.83], [-4.5, 4.56, 15.83], [4.5, 7.43, 15.83], [3.0, 5.99, 17.34], [-0.0, 8.99, 17.34], [-3.0, 5.99, 17.34], [-0.0, 3.0, 17.34], [-4.43, 7.5, 18.85], [4.43, 4.49, 18.85], [1.56, 7.5, 18.85], [-1.56, 4.49, 18.85], [-3.0, 8.99, 20.32], [-0.0, 0.0, 20.32], [3.0, 8.99, 20.32], [0.0, 5.99, 20.32], [-1.5, 1.56, 21.8], [1.5, 10.42, 21.8], [-1.5, 7.56, 21.8], [1.5, 4.43, 21.8], [0.0, 3.0, 23.3], [-3.0, 5.99, 23.3], [0.0, 8.99, 23.3], [3.0, 5.99, 23.3], [-1.39, 10.53, 24.77], [1.45, 1.54, 24.81], [-1.41, 4.5, 24.79], [1.4, 7.45, 24.8], [-0.06, 0.12, 26.31], [3.0, 3.13, 26.32], [-0.05, 5.97, 26.39], [-2.96, 2.97, 26.26], [1.63, 4.7, 27.83], [-1.53, 7.52, 27.75], [1.36, 10.4, 27.59], [4.43, 7.44, 27.77], [-3.77, 6.52, 28.68], [1.45, 2.63, 29.55], [1.44, 5.91, 47.24], [-0.28, 8.86, 46.95], [-2.84, 2.87, 46.95], [-0.28, 2.99, 46.95], [-2.84, 8.98, 46.95], [-1.63, 4.34, 46.73], [-1.63, 7.51, 46.73], [-1.48, 10.33, 46.73], [-1.48, 1.52, 46.73], [3.18, 5.92, 46.89], [-0.3, 5.92, 46.89], [-2.76, 5.93, 46.79], [5.64, 5.92, 46.78], [1.44, 8.95, 46.0], [1.44, 2.89, 46.0], [-1.54, 7.26, 44.81], [4.42, 4.59, 44.81], [4.42, 7.26, 44.81], [-1.54, 4.59, 44.81], [-0.09, 5.93, 44.76], [-3.09, 5.93, 44.87], [-0.03, 11.92, 44.87], [2.97, 5.93, 44.76], [-4.55, 4.57, 44.79], [1.44, 7.24, 44.81], [1.44, 4.61, 44.81], [-4.55, 7.28, 44.79], [-1.56, 8.92, 43.76], [-1.56, 2.93, 43.76], [2.76, 5.93, 42.84], [-5.89, 5.93, 42.88], [-3.22, 5.93, 42.88], [0.12, 5.93, 42.84], [-4.55, 7.42, 42.81], [1.44, 4.42, 42.81], [1.44, 7.44, 42.81], [1.44, 10.43, 42.81], [0.11, 8.92, 42.73], [2.77, 2.93, 42.73], [0.11, 2.93, 42.73], [2.77, 8.92, 42.73], [4.44, 5.93, 41.79], [-1.56, 5.93, 41.79], [1.44, 4.27, 40.84], [1.44, 7.58, 40.84], [1.44, 10.27, 40.84], [1.44, 1.59, 40.84], [-3.05, 8.92, 40.77], [-0.06, 2.93, 40.77], [2.94, 8.92, 40.77], [-0.06, 8.92, 40.77], [-1.56, 1.59, 40.7], [-1.56, 10.27, 40.7], [-1.56, 7.58, 40.7], [-1.56, 4.27, 40.7], [1.44, 5.93, 39.75], [-4.55, 5.93, 39.75], [-0.21, 8.92, 38.81], [-2.9, 2.93, 38.81], [-0.21, 2.93, 38.81], [-2.9, 8.92, 38.81], [-1.56, 4.43, 38.74], [-1.56, 7.42, 38.74], [-1.56, 10.42, 38.74], [4.44, 7.42, 38.74], [3.09, 5.93, 38.67], [-0.21, 5.93, 38.67], [-2.9, 5.93, 38.67], [5.78, 5.93, 38.67], [1.44, 8.92, 37.72], [1.44, 2.93, 37.72], [-1.56, 7.27, 36.77], [4.44, 4.58, 36.77], [4.44, 7.27, 36.77], [-1.56, 4.58, 36.77], [-0.06, 5.93, 36.7], [-3.05, 5.93, 36.7], [-0.06, 11.92, 36.7], [2.94, 5.93, 36.7], [-4.55, 4.58, 36.63], [1.44, 7.27, 36.63], [1.44, 4.58, 36.63], [-4.55, 7.27, 36.63], [-1.56, 8.92, 35.68], [-1.56, 2.93, 35.68], [2.78, 5.93, 34.73], [-5.89, 5.93, 34.73], [-3.21, 5.92, 34.73], [0.1, 5.93, 34.73], [-4.56, 7.42, 34.69], [1.44, 4.43, 34.68], [1.44, 7.42, 34.67], [1.44, 10.42, 34.67], [0.11, 8.92, 34.61], [2.77, 2.92, 34.61], [0.1, 2.92, 34.61], [2.78, 8.91, 34.59], [4.43, 5.97, 33.67], [-1.55, 5.96, 33.68], [1.44, 4.26, 32.72], [1.44, 7.59, 32.67], [1.45, 10.25, 32.68], [1.44, 1.59, 32.7], [-3.07, 8.91, 32.67], [-0.04, 2.92, 32.66], [2.95, 8.9, 32.65], [-0.07, 8.91, 32.67], [-1.53, 1.62, 32.53], [-1.57, 10.24, 32.66], [-1.57, 7.6, 32.54], [-1.53, 4.25, 32.63], [1.43, 5.9, 31.55], [-4.59, 5.93, 31.6], [-0.29, 8.99, 30.68], [-2.82, 3.01, 30.63], [-0.12, 2.97, 30.62], [-2.96, 9.01, 30.65], [-1.54, 4.55, 30.74], [-1.52, 7.37, 30.57], [4.4, 4.56, 30.78], [4.43, 7.34, 30.55], [3.13, 5.94, 30.61], [-0.26, 5.92, 30.55], [-2.88, 5.93, 30.55], [5.74, 5.9, 30.55], [1.42, 9.26, 29.83]], "relaxed_positions_A": [[3.64, 6.53, 7.64], [1.37, 9.97, 6.52], [1.09, 2.09, 6.85], [-1.35, 10.32, 6.83], [1.43, 7.29, 6.63], [-1.07, 3.93, 6.86], [2.97, 3.02, 8.34], [0.06, 0.18, 8.34], [2.91, 8.94, 8.27], [-0.08, 5.89, 8.35], [-1.58, 1.62, 9.93], [1.46, 10.46, 9.81], [-1.52, 7.54, 9.8], [1.53, 4.44, 9.9], [0.0, 3.0, 11.37], [-3.0, 5.99, 11.37], [0.0, 8.99, 11.37], [3.0, 5.99, 11.37], [-1.43, 10.49, 12.88], [1.43, 1.49, 12.88], [-1.43, 4.5, 12.88], [1.43, 7.49, 12.88], [0.0, 0.0, 14.36], [-3.0, 8.99, 14.36], [0.0, 5.99, 14.36], [-3.0, 3.0, 14.36], [1.49, 4.56, 15.83], [-1.49, 7.43, 15.83], [-4.5, 4.56, 15.83], [4.5, 7.43, 15.83], [3.0, 5.99, 17.34], [0.0, 8.99, 17.34], [-3.0, 5.99, 17.34], [0.0, 3.0, 17.34], [-4.43, 7.5, 18.85], [4.43, 4.49, 18.85], [1.56, 7.5, 18.85], [-1.56, 4.49, 18.85], [-3.0, 8.99, 20.32], [0.0, 0.0, 20.32], [3.0, 8.99, 20.32], [0.0, 5.99, 20.32], [-1.5, 1.56, 21.8], [1.5, 10.42, 21.8], [-1.5, 7.56, 21.8], [1.5, 4.43, 21.8], [0.0, 3.0, 23.3], [-3.0, 5.99, 23.3], [0.0, 8.99, 23.3], [3.0, 5.99, 23.3], [-1.38, 10.53, 24.77], [1.46, 1.57, 24.82], [-1.41, 4.48, 24.79], [1.39, 7.45, 24.82], [-0.02, 0.12, 26.29], [2.98, 3.2, 26.35], [-0.1, 5.97, 26.38], [-2.94, 2.94, 26.26], [1.66, 4.83, 27.87], [-1.64, 7.47, 27.75], [1.34, 10.36, 27.56], [4.49, 7.44, 27.77], [-3.92, 6.52, 28.67], [1.43, 2.72, 29.48], [1.43, 5.9, 47.22], [-0.29, 8.86, 46.93], [-2.84, 2.86, 46.94], [-0.28, 2.98, 46.94], [-2.84, 8.98, 46.94], [-1.64, 4.33, 46.72], [-1.64, 7.51, 46.72], [-1.49, 10.33, 46.72], [-1.49, 1.51, 46.72], [3.17, 5.92, 46.88], [-0.3, 5.92, 46.88], [-2.77, 5.92, 46.77], [5.63, 5.92, 46.77], [1.43, 8.95, 45.99], [1.44, 2.89, 45.99], [-1.54, 7.25, 44.8], [4.41, 4.59, 44.8], [4.41, 7.25, 44.8], [-1.54, 4.59, 44.8], [-0.1, 5.92, 44.75], [-3.09, 5.92, 44.86], [-0.03, 11.91, 44.86], [2.97, 5.92, 44.75], [-4.56, 4.56, 44.77], [1.43, 7.24, 44.8], [1.43, 4.6, 44.8], [-4.56, 7.27, 44.78], [-1.56, 8.92, 43.75], [-1.56, 2.92, 43.75], [2.76, 5.92, 42.83], [-5.89, 5.92, 42.87], [-3.22, 5.92, 42.87], [0.11, 5.92, 42.83], [-4.56, 7.41, 42.8], [1.43, 4.41, 42.8], [1.43, 7.43, 42.8], [1.43, 10.42, 42.8], [0.1, 8.91, 42.72], [2.76, 2.93, 42.72], [0.11, 2.93, 42.72], [2.77, 8.91, 42.72], [4.43, 5.92, 41.78], [-1.56, 5.92, 41.78], [1.44, 4.27, 40.83], [1.43, 7.58, 40.83], [1.44, 10.26, 40.83], [1.43, 1.58, 40.83], [-3.06, 8.92, 40.76], [-0.06, 2.92, 40.76], [2.93, 8.92, 40.76], [-0.06, 8.92, 40.76], [-1.56, 1.58, 40.69], [-1.56, 10.26, 40.69], [-1.56, 7.58, 40.69], [-1.56, 4.27, 40.69], [1.43, 5.92, 39.74], [-4.56, 5.92, 39.74], [-0.22, 8.92, 38.79], [-2.9, 2.92, 38.79], [-0.22, 2.92, 38.79], [-2.9, 8.92, 38.79], [-1.56, 4.42, 38.72], [-1.56, 7.42, 38.72], [-1.56, 10.42, 38.72], [4.43, 7.42, 38.72], [3.09, 5.92, 38.65], [-0.22, 5.92, 38.65], [-2.9, 5.92, 38.65], [5.77, 5.92, 38.65], [1.43, 8.92, 37.71], [1.43, 2.92, 37.71], [-1.56, 7.26, 36.76], [4.43, 4.58, 36.76], [4.43, 7.26, 36.76], [-1.56, 4.58, 36.76], [-0.06, 5.92, 36.69], [-3.06, 5.92, 36.69], [-0.06, 11.91, 36.69], [2.93, 5.92, 36.69], [-4.56, 4.58, 36.62], [1.43, 7.26, 36.62], [1.43, 4.58, 36.62], [-4.56, 7.26, 36.62], [-1.56, 8.92, 35.67], [-1.56, 2.92, 35.67], [2.77, 5.93, 34.73], [-5.9, 5.92, 34.72], [-3.22, 5.92, 34.72], [0.09, 5.93, 34.72], [-4.56, 7.42, 34.67], [1.43, 4.42, 34.66], [1.44, 7.41, 34.65], [1.44, 10.41, 34.65], [0.1, 8.91, 34.6], [2.77, 2.91, 34.61], [0.1, 2.92, 34.6], [2.77, 8.91, 34.59], [4.43, 5.96, 33.64], [-1.56, 5.96, 33.64], [1.43, 4.26, 32.71], [1.43, 7.58, 32.67], [1.44, 10.24, 32.68], [1.43, 1.58, 32.7], [-3.08, 8.91, 32.65], [-0.05, 2.92, 32.64], [2.95, 8.9, 32.64], [-0.08, 8.9, 32.66], [-1.53, 1.62, 32.53], [-1.58, 10.23, 32.66], [-1.59, 7.6, 32.53], [-1.55, 4.25, 32.62], [1.41, 5.9, 31.52], [-4.59, 5.93, 31.59], [-0.3, 8.99, 30.68], [-2.83, 3.01, 30.64], [-0.12, 2.98, 30.62], [-2.99, 9.01, 30.64], [-1.56, 4.56, 30.74], [-1.54, 7.38, 30.53], [4.4, 4.56, 30.77], [4.43, 7.34, 30.52], [3.14, 5.94, 30.64], [-0.29, 5.92, 30.57], [-2.9, 5.93, 30.54], [5.74, 5.9, 30.56], [1.42, 9.25, 29.81]], "largest_force_eV_per_A": 0.032}, "notes_on_the_results": {"warnings": ["The slab of Cu₂ZnGeTe₄ carries a field, by which its levels are put 0.13 eV higher at the interface than in its middle. The values are less sure for that.", "Cu₂ZnGeTe₄'s bare levels, and so the dipole, are those of its partly filled plane, and may be far from a real surface's. So may the line-up, where the crystals hardly bond.", "Spin–orbit coupling may close or invert Cu₂ZnGeTe₄'s gap, so its edges may be out by a few tenths of an eV.", "r²SCAN all but closes Cu₂ZnGeTe₄'s gap, so its edges are less sure.", "ZnGa₂O₄'s bare levels, and so the dipole, are those of its partly filled plane, and may be far from a real surface's. So may the line-up, where the crystals hardly bond.", "The joined cell has next to no gap in r²SCAN, so the offsets depend on how the states there are filled.", "The joined cell has rearranged, moving an atom of Ge in Cu₂ZnGeTe₄ by 1.5 Å, and another search could end elsewhere.", "The crystals have begun to react or mix, and the values include that. These atoms have lost at least half of their shortest bonds to their own crystal, and are bonded to the other: 1 Ge of Cu₂ZnGeTe₄ (from Te to O).", "Alone, the slab of Cu₂ZnGeTe₄ has rearranged, moving an atom of Cu by 1.8 Å. Its bare levels are that slab's, and the work is measured against it.", "The comparison with measurements was made on an earlier build than this pair's runs, and wasn't repeated on theirs.", "The comparison with measurements had no search of the whole zone, and took every spin–orbit shift from r²SCAN, so it doesn't test how the edges of Cu₂ZnGeTe₄ are found here."], "why_null": "Values of other_endings, bare_ionisation_energy_eV, bare_electron_affinity_eV and interface_dipole_eV that aren't known to be sound are left out."}, "run_times": ["structure search with the learned potential PET-MAD and D3 (190 atoms): 779 s on 16 vCPUs (AMD EPYC).", "r²SCAN+rVV10 potentials and edges of a bulk crystal in our DFT code, 2 runs (8 to 14 atoms): 4 to 10 s each on 16 vCPUs (AMD EPYC).", "HSE06 band edges of a bulk crystal in our DFT code, 2 runs (8 to 14 atoms): 16 to 18 s each on 16 vCPUs (AMD EPYC, Intel Xeon).", "r²SCAN+rVV10 relaxation of a slab in our DFT code, 5 runs (64 to 190 atoms): 69 to 678 s each on 16 vCPUs (AMD EPYC).", "r²SCAN+rVV10 single point of a slab in our DFT code, 2 runs (190 atoms): 281 to 306 s each on 60 vCPUs (Intel Xeon).", "r²SCAN+rVV10 single point of a slab in our DFT code, 3 runs (64 to 126 atoms): 97 to 118 s each on 16 vCPUs (AMD EPYC).", "structure search with the learned potential PET-MAD and D3 (190 atoms): 737 s on 16 vCPUs (AMD EPYC).", "r²SCAN+rVV10 single point of a slab in our DFT code, 2 runs (190 atoms): 249 to 727 s each on 32 vCPUs (AMD EPYC, Intel Xeon).", "r²SCAN+rVV10 single point of a slab in our DFT code, 3 runs (64 to 126 atoms): 96 to 210 s each on 16 vCPUs (AMD EPYC, Intel Xeon).", "potentials and band edges of a bulk crystal in our DFT code, in r²SCAN+rVV10, 2 runs (8 to 14 atoms): 8 to 16 s each on 16 vCPUs (Intel Xeon).", "r²SCAN+rVV10 relaxation of a slab in our DFT code (190 atoms): 665 s on 32 vCPUs (Intel Xeon).", "r²SCAN+rVV10 relaxation of a slab in our DFT code (126 atoms): 59 s on 16 vCPUs (Intel Xeon).", "energies of bare slabs, with their faces cut and relaxed, in the learned potential PET-MAD with D3 (126 atoms): 133 s on 4 vCPUs (Intel Xeon).", "HSE06 band edges of Cu₂ZnGeTe₄, at listed points and over the zone, in our DFT code (8 atoms): 28 s on 16 vCPUs (Intel Xeon).", "HSE06 band edges of Cu₂ZnGeTe₄ over the zone, without and with spin–orbit coupling, each started from r²SCAN, in our DFT code (8 atoms): 284 s on 16 vCPUs (Intel Xeon).", "HSE06 band edges of ZnGa₂O₄, at listed points and over the zone, in our DFT code (14 atoms): 19 s on 16 vCPUs (AMD EPYC)."]}